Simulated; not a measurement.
{"property": "how strain changes a point defect's energies", "host": "β-Ga2O3", "formula": "Ga2O3", "defect": "Cu on a site of Ga", "symbol": "Cu_Ga", "method": "Plane-wave PAW DFT, in a supercell of 170 sites with one k-point away from Γ, Gaussian smearing of 0.01 eV and no symmetry, at 0 K and without vibrations, dispersion or spin–orbit coupling. Each charge starts from its own lowest site, structure and spin, which a search of many sites, rebonded shapes and random moves had found in r²SCAN and HSE06, without strain. HSE06 relaxed the atoms to 0.005 eV/Å without strain, and to 0.01 at each strain of the series. DD-r²SCAN and r²SCAN each moved the atoms again, without strain. Each method has its own lattice and elastic constants, and its cutoff's middle is 510 eV in HSE06, 570 eV in DD-r²SCAN and 570 eV in r²SCAN. DD-r²SCAN is a dielectric-dependent global hybrid on r²SCAN, whose 26.5% of exact exchange is the inverse of r²SCAN's optical permittivity. G₀W₀ gives only the slope of the host's gap, on r²SCAN's orbitals and lattice and among 4×2×2 k-points, and warned that its gap or screening isn't converged. Each relaxed cell was searched for lower electronic states, with an open shell's net spin held. A strained one starts from the unstrained structure and magnetic order, so another form may come lower under strain. Dipoles come from the stress less the perfect supercell's, averaged over the defect's own symmetry. Charged formation energies have Kumagai and Oba's correction, with r²SCAN's static permittivity and its slope in the strain. Their dipoles take the band edge's own slope, in place of the program's estimated offset.", "known_error": "Against measurements, and as a share of their mean size, HSE06 missed the volumes of 12 dopants in Si, Ge, GaAs and diamond by 20% on average, the pressure shifts of 16 levels in Si, Ge, GaAs and InP by 19%, and the traceless dipoles of 6 defects in Si and diamond by 26%, with every clear sign right. Most of those levels' shifts are largely the band's own. No other host was checked, and so no oxide or nitride.", "definitions": "Strain and stress are positive in tension. The conventional cell's a lies along x and its b in the plane of x and y, and tensors are listed as xx, yy, zz, yz, xz and xy. The elastic dipole is minus the formation energy's slope in the strain, with the atoms' chemical potentials fixed. The relaxation volume is that energy's slope in the pressure, where 1 Å³ is 6.24 meV/GPa. It's the crystal's change of volume at a fixed number of sites. An atom's listed neighbours are only its nearest, and may leave out bonds that are over about a tenth longer. A charged defect's values depend on where its electrons go, and have the Fermi level tied to the valence band's top unless they name the conduction band. Where a strain splits either edge, dipoles and slopes take its mean, while the series takes the highest valence state and the lowest conduction one. Under biaxial strain the crystal is a film on the named plane with a free face, and under uniaxial stress a bar along the named direction with free sides, both by linear elasticity. The values hold only for the printed form and its copies under the host's symmetry. Any form on an unlike site or along an unlike bond wasn't strained, though it can lie close in energy and have slopes of the other sign.", "notes": ["All the methods share a supercell and k-point that needn't have the host's symmetry. Where an unpaired electron has nearly equal orbitals to choose from, that can pick one or turn the dipole."], "host_crystal": {"space_group": "C2/m", "a_b_c_Å": {"HSE06": [12.279, 3.042, 5.808], "DD-r²SCAN": [12.163, 3.017, 5.77], "r²SCAN": [12.256, 3.04, 5.809]}, "β_in_HSE06_degrees": 103.8, "volume_per_atom_Å3": {"HSE06": 10.53, "DD-r²SCAN": 10.28, "r²SCAN": 10.51}, "bulk_modulus_GPa": {"HSE06": 181, "DD-r²SCAN": 197, "r²SCAN": 181}, "elastic_constants_in_HSE06_GPa": {"C11": 246, "C12": 127, "C13": 135, "C15": -19, "C22": 357, "C23": 81, "C25": 14, "C33": 358, "C35": 8, "C44": 52, "C46": 18, "C55": 76, "C66": 99}, "band_gap_eV": {"HSE06": 4.19, "DD-r²SCAN": 5.74, "r²SCAN": 3.02}, "gap_under_pressure_meV_per_GPa": {"HSE06": 46.3, "DD-r²SCAN": 44.7, "r²SCAN": 45.0, "G₀W₀": 53.8}, "dipole_to_add_per_unit_charge_for_the_conduction_band_in_HSE06_eV": [8.4, 7.8, 9.0, 0.0, -0.6, 0.0]}, "states": [{"charge": 1, "net_spin_μB": 3, "structure_in_HSE06": {"point_group_within_0.04_Å": "m", "in_words": "One Cu has 6 O at 1.95 to 2.03 Å, and lies on a site of Ga, which in the perfect crystal has 6 neighbours at a mean 2.00 Å. The largest moments, in μB, are 1.10 on Cu, 0.61 on O, 0.36 on O and 0.18 on O.", "nearest_atoms_Å": ["Cu 0.00 0.00 0.00", "O 1.85 0.00 0.59", "O 0.26 1.50 -1.22", "O 0.26 -1.50 -1.22", "O -0.18 -1.52 1.32", "O -0.19 1.52 1.32", "O -2.02 0.00 -0.22", "O -2.49 0.00 2.08"]}, "Bader_charges_and_volumes_in_HSE06": "Cu +1.55 e and 7.6 Å³; the perfect host's Ga +2.01 e and 7.7 Å³; the perfect host's O -1.34 e and 12.4 Å³", "elastic_dipole_eV": {"HSE06": [3.0, 1.7, -2.9, 0.0, 0.4, 0.0], "DD-r²SCAN": [2.1, 1.6, -1.5, 0.0, 0.5, 0.0], "r²SCAN": [-1.1, -0.6, -0.1, 0.0, 0.7, 0.0]}, "relaxation_volume_Å3": {"HSE06": 0.9, "DD-r²SCAN": 0.8, "r²SCAN": -0.6}, "relaxation_volume_with_the_Fermi_level_at_the_conduction_band_Å3": {"HSE06": 8.3, "DD-r²SCAN": 7.9, "r²SCAN": 6.6}, "slopes_of_the_formation_energy": {"meV_per_%_of_biaxial_strain": {"(0 0 1)": {"HSE06": -65, "DD-r²SCAN": -47, "r²SCAN": 15}}, "meV_per_%_of_strain_under_uniaxial_stress": {"[1 0 0]": {"HSE06": -36, "DD-r²SCAN": -23, "r²SCAN": 6}}}}, {"charge": 0, "net_spin_μB": 2, "structure_in_HSE06": {"point_group_within_0.04_Å": "m", "in_words": "One Cu has 6 O at 1.95 to 2.05 Å, and lies on a site of Ga, which in the perfect crystal has 6 neighbours at a mean 2.00 Å. The largest moments, in μB, are 1.11 on Cu, 0.16 on O, 0.16 on O and 0.14 on O.", "nearest_atoms_Å": ["Cu 0.00 0.00 0.00", "O -1.91 0.00 -0.39", "O 0.35 1.52 -1.20", "O 0.35 -1.52 -1.20", "O 1.88 0.00 0.64", "O -0.16 -1.53 1.36", "O -0.16 1.53 1.36"]}, "Bader_charges_and_volumes_in_HSE06": "Cu +1.56 e and 7.6 Å³", "elastic_dipole_eV": {"HSE06": [-1.3, -1.2, -0.8, 0.0, 0.1, 0.0], "DD-r²SCAN": [-1.5, -1.6, -1.2, 0.0, 0.1, 0.0], "r²SCAN": [-1.1, -0.9, -0.5, 0.0, 0.1, 0.0]}, "relaxation_volume_Å3": {"HSE06": -1.0, "DD-r²SCAN": -1.2, "r²SCAN": -0.8}, "slopes_of_the_formation_energy": {"meV_per_%_of_biaxial_strain": {"(0 0 1)": {"HSE06": 19, "DD-r²SCAN": 24, "r²SCAN": 16}}, "meV_per_%_of_strain_under_uniaxial_stress": {"[1 0 0]": {"HSE06": 6, "DD-r²SCAN": 7, "r²SCAN": 6}}}}, {"charge": -1, "net_spin_μB": 1, "structure_in_HSE06": {"point_group_within_0.04_Å": "1", "in_words": "One Cu has 6 O at 1.95 to 2.27 Å, and lies on a site of Ga, which in the perfect crystal has 6 neighbours at a mean 2.00 Å. The largest moments, in μB, are 0.79 on Cu.", "nearest_atoms_Å": ["Cu 0.00 0.00 0.00", "O -1.92 0.00 -0.34", "O 1.86 -0.01 0.72", "O 0.38 -1.63 -1.17", "O 0.42 1.66 -1.21", "O -0.17 1.63 1.46", "O -0.17 -1.69 1.50"]}, "Bader_charges_and_volumes_in_HSE06": "Cu +1.32 e and 8.7 Å³", "elastic_dipole_eV": {"HSE06": [1.8, 5.8, 3.7, -0.7, -0.3, -0.2], "DD-r²SCAN": [2.0, 6.1, 4.0, 0.0, -0.4, 0.0], "r²SCAN": [1.7, 5.7, 3.5, 0.0, -0.3, 0.0]}, "relaxation_volume_Å3": {"HSE06": 3.1, "DD-r²SCAN": 3.0, "r²SCAN": 2.9}, "relaxation_volume_with_the_Fermi_level_at_the_conduction_band_Å3": {"HSE06": -4.3, "DD-r²SCAN": -4.2, "r²SCAN": -4.3}, "slopes_of_the_formation_energy": {"meV_per_%_of_biaxial_strain": {"(0 0 1)": {"HSE06": -54, "DD-r²SCAN": -55, "r²SCAN": -52}}, "meV_per_%_of_strain_under_uniaxial_stress": {"[1 0 0]": {"HSE06": 12, "DD-r²SCAN": 12, "r²SCAN": 12}}}}], "levels": [{"transition": "(+1/0)", "notes": ["In r²SCAN it lies outside the gap."], "above_the_valence_band_eV": {"HSE06": 0.33, "DD-r²SCAN": 0.95, "r²SCAN": -0.13}, "growth_of_its_distance_from_the_valence_band_meV_per_GPa": {"HSE06": -12, "DD-r²SCAN": -12, "r²SCAN": -1}, "growth_of_its_distance_from_the_conduction_band_meV_per_GPa": {"HSE06": 58, "DD-r²SCAN": 57, "r²SCAN": 46}}, {"transition": "(0/-1)", "above_the_valence_band_eV": {"HSE06": 2.06, "DD-r²SCAN": 2.78, "r²SCAN": 1.8}, "growth_of_its_distance_from_the_valence_band_meV_per_GPa": {"HSE06": 25, "DD-r²SCAN": 26, "r²SCAN": 23}, "growth_of_its_distance_from_the_conduction_band_meV_per_GPa": {"HSE06": 21, "DD-r²SCAN": 19, "r²SCAN": 22}}], "agreement_of_the_methods": "Each of the defect's volumes and slopes has 3 methods. Of the 14 that aren't close to zero, they differ on the sign of 3 (the volume of the charge +1, the biaxial slope for the charge +1 on (0 0 1) and the uniaxial slope for the charge +1 on [1 0 0]), and their range is a median 20% of the largest size. They agree on the order of the charges' volumes.", "series_in_HSE06": {"hydrostatic_pressure": {"volume_change_%": [-1.5, 0.0, 1.5], "pressure_GPa": [2.8, 0.0, -2.63], "band_gap_eV": [4.316, 4.19, 4.065], "charge_+1": {"change_in_formation_energy_meV": [15, 0, -17], "the_same_at_the_conduction_band_meV": [140, 0, -142], "mean_distance_from_Cu_to_its_6_nearest_O_Å": [1.98, 1.991, 2.001]}, "charge_0": {"change_in_formation_energy_meV": [-18, 0, 16], "mean_distance_from_Cu_to_its_6_nearest_O_Å": [1.984, 1.994, 2.005]}, "charge_-1": {"change_in_formation_energy_meV": [52, 0, -53], "mean_distance_from_Cu_to_its_4_nearest_O_Å": [2.013, 2.021, 2.029]}, "(+1/0)_above_the_valence_band_eV": [0.3, 0.333, 0.366], "(0/-1)_above_the_valence_band_eV": [2.127, 2.058, 1.989]}, "biaxial_strain_on_(0 0 1)": {"strain_%": [-2.0, -1.0, 0.0, 1.0, 2.0], "stress_GPa": [-7.17, -3.62, 0.0, 3.62, 7.17], "volume_change_per_unit_strain": 1.39, "band_gap_eV": [4.386, 4.293, 4.19, 4.038, 3.861], "rise_of_the_valence_top_beyond_its_mean_slope_meV": [-2, -1, 0, 41, 98], "charge_+1": {"change_in_formation_energy_meV": [100, 59, 0, -29, -50], "the_same_at_the_conduction_band_meV": [296, 162, 0, -181, -379], "mean_distance_from_Cu_to_its_6_nearest_O_Å": [1.97, 1.98, 1.991, 2.002, 2.013]}, "charge_0": {"change_in_formation_energy_meV": [-47, -22, 0, 17, 30], "mean_distance_from_Cu_to_its_6_nearest_O_Å": [1.975, 1.984, 1.994, 2.005, 2.015]}, "charge_-1": {"change_in_formation_energy_meV": [93, 50, 0, -98, -221], "mean_distance_from_Cu_to_its_4_nearest_O_Å": [2.012, 2.016, 2.021, 2.027, 2.034]}, "(+1/0)_above_the_valence_band_eV": [0.186, 0.252, 0.333, 0.379, 0.413], "(0/-1)_above_the_valence_band_eV": [2.197, 2.13, 2.058, 1.942, 1.807]}, "uniaxial_stress_along_[1 0 0]": {"strain_%": [-1.0, 0.0, 1.0], "stress_GPa": [-1.6, 0.0, 1.59], "volume_change_per_unit_strain": 0.39, "band_gap_eV": [4.221, 4.19, 4.157], "charge_+1": {"change_in_formation_energy_meV": [34, 0, -35], "the_same_at_the_conduction_band_meV": [65, 0, -68], "mean_distance_from_Cu_to_its_6_nearest_O_Å": [1.988, 1.991, 1.993]}, "charge_0": {"change_in_formation_energy_meV": [-6, 0, 6], "mean_distance_from_Cu_to_its_6_nearest_O_Å": [1.992, 1.994, 1.996]}, "charge_-1": {"change_in_formation_energy_meV": [-12, 0, 8], "mean_distance_from_Cu_to_its_4_nearest_O_Å": [2.018, 2.021, 2.029]}, "(+1/0)_above_the_valence_band_eV": [0.293, 0.333, 0.374], "(0/-1)_above_the_valence_band_eV": [2.052, 2.058, 2.059]}}, "run_times": ["HSE06 relaxation and search for lower states of the perfect supercell, in the DFT code (170 atoms): 29 s on one H200.", "HSE06 relaxation and search for lower states, in the DFT code, 3 runs (170 atoms): 32 to 44 s each on one H200.", "HSE06 relaxations and searches for lower states under strain of the perfect supercell, in the DFT code, 2 runs (170 atoms): 53 to 57 s each on one H200.", "HSE06 relaxations and searches for lower states under strain of the perfect supercell, in the DFT code (170 atoms): 91 s on one H100.", "HSE06 relaxations and searches for lower states under strain, in the DFT code, 2 runs (170 atoms): 243 to 287 s each on one H100.", "HSE06 relaxations and searches for lower states under strain, in the DFT code (170 atoms): 187 s on one H200.", "DD-r²SCAN relaxation and search for lower states of the perfect supercell, in the DFT code (170 atoms): 42 s on one H200.", "DD-r²SCAN relaxation and search for lower states, in the DFT code, 2 runs (170 atoms): 63 to 82 s each on one H200.", "DD-r²SCAN relaxation and search for lower states, in the DFT code (170 atoms): 47 s on one H100.", "r²SCAN relaxation and search for lower states of the perfect supercell, in the DFT code (170 atoms): 139 s on 8 vCPUs (AMD EPYC).", "r²SCAN relaxation and search for lower states, in the DFT code, 3 runs (170 atoms): 281 to 569 s each on 8 vCPUs (AMD EPYC)."]}